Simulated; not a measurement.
{"formula": "ScMnGa4", "space_group": "Pmma", "property": "orbital make-up of the electronic states", "method": {"name": "r²SCAN, with Löwdin's projections of the states", "program": "our DFT code", "known_error": "In our tests on 61 crystals, our DFT code and VASP agreed within 0.05 eV on a centre and 1 point on a share nine times in ten, but another choice of orbitals often changes a share by 10 to 60% of itself, and typically moves a centre by 0.1 eV, or by 0.3 for an early metal's d and 0.7 for a metal's p."}, "notes": ["Our DFT code projects the states on free atoms' orbitals, made orthogonal by Löwdin's method, and our own script averages over energy, so counts and shares are approximate.", "A shell's centre is the mean energy of the middle 80% of its filled states, over all its element's atoms, and its marks are the means around their 10% and 90% points. Its count includes its share of the bonds, so a formally empty shell has one too.", "Energies are from the Fermi level, and states are counted down to −12 eV, or −17 for Sc 3d, Ga 4s and Ga 4p. A shell may have gaps between its marks, so its centre is a mean and needn't be a level. Weight in a distant band can pull a mark far out, and the centre too.", "Densities of states are of both spins, and are converged to about 5%, except beside narrow peaks and in dips. Those at the Fermi level are averaged over about 0.1 eV, so beside a steep edge they take in its tail.", "The rest of the states lies in shells that aren't named, such as most elements' outer s, or in no orbital, as between the atoms. Most metals' empty p shells aren't projected on, so their neighbours' counts and shares take in part of that weight.", "The d shell of Sc is wide enough to take in part of the neighbours' states, so its weight in the filled states and at the Fermi level can be too high.", "The remaining notes are on the crystal's structure and ground state.", "r²SCAN can give a metal moments that are too large, or that the real one lacks, and can choose the wrong order."], "structure": {"cell": {"a": 5.637, "b": 3.977, "c": 8.656}, "sites": [["Sc", "2e", 0.25, 0, 0.1635], ["Mn", "2e", 0.25, 0, 0.5311], ["Ga", "2b", 0, 0.5, 0], ["Ga", "2e", 0.25, 0, 0.8306], ["Ga", "4j", 0.0112, 0.5, 0.3473]], "relaxed_in": "r²SCAN", "starting_structure": "a guess, made by putting other elements into a known structure and scaling its cell"}, "values": {"filled_shells": {"Sc 3d": {"electrons_per_atom": 2.1, "centre_eV": -2.25, "lower_mark_eV": -6.3, "upper_mark_eV": -0.4}, "Mn 3d": {"electrons_per_atom": 5.6, "centre_eV": -2.93, "lower_mark_eV": -4.5, "upper_mark_eV": -1.0}, "Ga 4s": {"electrons_per_atom": 1.1, "centre_eV": -6.65, "lower_mark_eV": -10.2, "upper_mark_eV": -2.3}, "Ga 4p": {"electrons_per_atom": 2.2, "centre_eV": -3.87, "lower_mark_eV": -8.7, "upper_mark_eV": -1.0}}, "states_at_the_fermi_level_per_eV_per_atom": 0.38, "mean_states_per_eV_per_atom_in_ranges_from_the_fermi_level": {"−1.5 to 0 eV": 0.41, "−0.3 to 0 eV": 0.33, "0 to 0.3 eV": 0.4, "0 to 1.5 eV": 0.46}, "shares_at_the_fermi_level_percent": {"Ga 4p": 34, "Sc 3d": 26, "Mn 3d": 26, "Ga 4s": 9, "the rest": 4}, "states_at_the_fermi_level_per_eV_per_atom_of_its_element": {"Sc 3d": 0.6, "Mn 3d": 0.59, "Ga 4s": 0.05, "Ga 4p": 0.19}}, "ground_state": {"method": "r²SCAN", "program": "our DFT code", "energy_above_hull_meV_per_atom": 31, "magnetic_order": "antiferromagnetic"}, "notes_on_the_results": {"notes": ["Within 1.5 eV of the Fermi level the density of states, per eV and atom and averaged over about 0.1 eV, is highest (0.66) at the upper end of that range. Within 1.5 eV of the Fermi level it is lowest (0.26) at −0.30 eV.", "The remaining notes are on the crystal's structure and ground state.", "The crystal's relaxation began in space group Cmcm with 12 atoms in the primitive cell, and didn't keep that symmetry."]}, "run_times": {"this_property": ["Our DFT code, r²SCAN single point with density of states (24 atoms, 175 k-points, 972-point k-mesh for the density of states, spin-polarised): 4.0 min on 16 vCPUs (Intel Xeon)."]}}